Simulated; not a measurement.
{"step": "RuO(CH2CHCH2)* → Ru(CH2CHCH2)* + O*", "face": "Ru(0001)", "method": "r²SCAN+rVV10 single points in two plane-wave PAW programs, our DFT code and VASP 6.6.1 (at 600 eV, mostly on its GW or hard potentials, with real-space projectors and from a rough start in RPBE), on a saddle and the minima on its two sides, as rev-vdW-DF2 made them from a learned potential's path. They share the slab of 64 atoms, the k-mesh and the smearing. Both values are without spin, so that they can be compared. rev-vdW-DF2 found no moment at the saddle, though r²SCAN may have a lower, magnetic state. The minima needn't be the lowest states of the reactants and products, and a star marks what is adsorbed. This tests the programs, and says nothing of the functional's own error.", "bonded": {"before": "Ru to 3 Ru; O to 2 Ru", "top": "Ru to 3 Ru; O to 3 Ru", "after": "Ru to 4 Ru; O to 3 Ru"}, "top_above_the_minimum_before_it_eV": {"our DFT code": 0.211, "VASP": 0.211, "difference": "0.000 eV, 0.0% of their mean size"}, "top_above_the_minimum_after_it_eV": {"our DFT code": 0.422, "VASP": 0.421, "difference": "0.001 eV, 0.2% of their mean size"}, "run_times": ["r²SCAN+rVV10 single point on a slab in our DFT code, with a search for lower electronic states, 3 runs (74 atoms): 175 to 224 s each on 16 vCPUs (AMD EPYC, Intel Xeon)."]}